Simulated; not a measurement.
{"formula": "La4Ir3", "space_group": "R-3m", "property": "Bader charges", "method": {"name": "r²SCAN, with Bader's analysis of the density", "program": "our DFT code", "known_error": "In our tests on over 100 crystals, our DFT code's and VASP's mean charges of an element differed by 0.01 e in the median, and by about 0.3 e at most, in perchlorates, where our DFT code's match a calculation with all the electrons."}, "notes": ["Sites are numbered by element in the order of the structure's list, and are given only where an element's atoms differ by 0.05 e or more.", "A Bader charge is not an oxidation state: in a salt it's usually smaller, and in an alloy it also counts how the atoms share the space.", "Our own script averages the atoms' charges, and gives any maximum of the density on a bond between two like atoms of a non-metal or metalloid to those atoms.", "Electrons between the atoms, as in an electride, count as an atom's unless the density has a maximum there.", "The values leave out spin–orbit coupling."], "structure": {"cell": {"a": 5.018, "c": 24.966}, "sites": [["La", "6c", 0, 0, 0.1251], ["La", "6c", 0, 0, 0.3748], ["Ir", "3a", 0, 0, 0], ["Ir", "6c", 0, 0, 0.2464]], "relaxed_in": "r²SCAN", "starting_structure": "a guess, made by putting other elements into a known structure and scaling its cell"}, "values": {"mean_charges_e": {"La": 1.35, "Ir": -1.81}, "charges_of_unlike_sites_e": {"La1": 1.31, "La2": 1.39, "Ir1": -1.6, "Ir2": -1.91}, "mean_basin_volumes_Å3": {"La": 22.4, "Ir": 30.6}}, "ground_state": {"method": "r²SCAN", "program": "our DFT code", "energy_above_hull_meV_per_atom": 58, "magnetic_order": "none"}, "notes_on_the_results": {"notes": ["The remaining notes are on the crystal's structure and ground state.", "The crystal lies 58 meV per atom above another structure of this formula, one built by analogy with a form of La₄Rh₃, in space group I-43d."]}, "run_times": {"this_property": ["Our DFT code, r²SCAN single point with Bader charges (7 atoms, 500 k-points): 22 s on 4 vCPUs (Intel Xeon)."]}}